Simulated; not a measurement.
{"formula": "CmSbSe", "space_group": "P4/nmm", "property": "plasma frequency and Fermi velocity", "method": {"name": "r²SCAN+rVV10", "program": "The DFT code and BoltzTraP2 26.3.1", "known_error": "In our tests on 28 metals, its plasma frequencies missed the measured ones by 13% in the median and were mostly too high, most of all in the magnets Fe and FeSn, at 1.7 and 2.6 times the measured."}, "notes": ["In reality an actinide's 5f bands are much changed by spin–orbit coupling and by correlation, which are left out, so these figures are only a rough guide wherever those bands reach the Fermi level.", "These are the figures of the magnetic order that is given, and can change much with that order.", "The remaining notes are on the crystal's structure and ground state.", "Nearly all the compounds of Cm from which the hull is built are copies of like elements' compounds, so a missing competing phase is likelier than usual."], "caution": "Some of these results are doubtful; see the notes after them.", "values": {"plasma_frequency_eV": null, "rms_fermi_velocity_1e5_m_per_s": null, "resistivity_times_mean_free_path_1e-16_ohm_m2": null}, "structure": {"origin_choice": 2, "cell": {"a": 4.168, "c": 8.96}, "sites": [["Cm", "2c", 0.25, 0.25, 0.2961], ["Sb", "2a", 0.75, 0.25, 0], ["Se", "2c", 0.25, 0.25, 0.6266]], "relaxed_in": "r²SCAN+rVV10", "starting_structure": "a guess, made by putting other elements into another crystal's structure, with its cell estimated from like compounds, by learned potentials and a fit to DFT's volumes"}, "ground_state": {"method": "r²SCAN+rVV10", "program": "dft", "energy_above_hull_meV_per_atom": 0, "magnetic_order": "antiferromagnetic"}, "notes_on_the_results": {"notes": ["The sums over the Fermi surface are at 300 K, without spin–orbit coupling. The plasma frequency is Drude's, unscreened. All electrons are taken to have one mean free path λ, which isn't calculated. Correlations that make electrons heavier are left out. The figures below failed a check, so they are only a guide, and aren't given as values.", "The plasma frequency is 4.07 eV in the ab plane and 0.42 along c, with a root mean square of 3.33. The root-mean-square velocity is 9.50 × 10⁵ m/s. On their own k-mesh, these sums have 0.12 states per eV and atom at the Fermi level.", "The resistivity times λ is 32.2 × 10⁻¹⁶ Ω m² in the ab plane and 1500 along c, with a harmonic mean of 47.8. A product of over 999 isn't given as a value, since it is only rough, and the k-mesh's noise can make it far too low.", "With under 0.02 states per eV and atom at the Fermi level the sums are unsure, since the k-meshes may miss or misjudge such small pockets of carriers.", "These figures aren't settled: between the two densest k-meshes that were used, the lowest, the middle and the highest plasma frequency differ by 0.01, 0.49 and 0.50 eV, and their root mean square by 12%.", "These figures fail our check of the slopes at some points, where the interpolated ones are about 32% too shallow.", "The remaining notes are on the crystal's structure and ground state.", "r²SCAN+rVV10 can choose the wrong magnetic order in a metal."]}, "run_times": {"this_property": ["r²SCAN+rVV10 single point with band energies, 37 runs (12 atoms, 192 k-points, spin-polarised): from 87 s (bands at 186 k-points) to 5.0 min (bands at 548 k-points) on 16 vCPUs (Intel Xeon), summing to 2.0 h.", "BoltzTraP2, band interpolation and Boltzmann transport, 4 runs (12 atoms, 8 bands): from 3 s (186 irreducible k-points) to 12 s (1,277 irreducible k-points) on 4 vCPUs (AMD EPYC), summing to 28 s.", "BoltzTraP2, band interpolation and Boltzmann transport, 2 runs (12 atoms, 8 bands): 59 s (3,729 irreducible k-points) and 5.1 min (10,418 irreducible k-points) on 32 vCPUs.", "Together these used 35 vCPU-hours."]}}